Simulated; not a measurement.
{"series": "Pairs of F on a site of O with a defect on a site of Mg in rock-salt MgO, at the charge +1", "what_changes": "the partner", "about": "These values are gathered from the members' own records, and the series may have further members that aren't given here. A pair of members is compared in the methods that have both. The methods disagree on it if two put it in opposite orders, each by more than any stated margin, and it's otherwise too close to tell if one is within that margin. Signs are counted likewise. A percentage is null where the mean size is within the margin. Agreement between methods doesn't show that they're right.", "quantities": [{"quantity": "the relaxation volume with the Fermi level tied to the conduction band's edge, in Å³", "methods_and_checks": ["Plane-wave PAW DFT, from supercells' stresses, with each method on its own lattice. Against measurements, and as a share of their mean size, HSE06 missed the volumes of 12 dopants in Si, Ge, GaAs and diamond by 20% on average, the pressure shifts of 16 levels in Si, Ge, GaAs and InP by 19%, and the traceless dipoles of 6 defects in Si and diamond by 26%, with every clear sign right. Most of those levels' shifts are largely the band's own. No other host was checked, and so no oxide or nitride."], "members": [{"member": "B on a site of Mg", "HSE06": 13.4, "DD-r²SCAN": 12.8, "r²SCAN": 12.7}, {"member": "Sc on a site of Mg", "HSE06": 18.5, "DD-r²SCAN": 18.5, "r²SCAN": 18.0}, {"member": "Ti on a site of Mg", "HSE06": 15.8, "DD-r²SCAN": 15.9, "r²SCAN": 15.3}, {"member": "a vacancy of Mg", "HSE06": 13.0, "DD-r²SCAN": 13.5, "HSEsol": 12.2}], "agreement": {"margin": 0.7, "all methods": {"on_each_member's_sign": {"agree": 4, "disagree": 0}, "on_each_pair's_order": {"agree": 5, "disagree": 0, "too_close_to_tell": 1}}, "DD-r²SCAN against HSE06": {"on_each_member's_sign": {"agree": 4, "disagree": 0}, "on_each_pair's_order": {"agree": 5, "disagree": 0, "too_close_to_tell": 1}, "mean_difference": 0.0, "mean_absolute_difference_as_percent_of_the_mean_size": 2.0, "mean_absolute_difference_in_changes_between_members_as_percent_of_their_mean_size": 18.0}, "r²SCAN against HSE06": {"on_each_member's_sign": {"agree": 3, "disagree": 0}, "on_each_pair's_order": {"agree": 3, "disagree": 0}, "mean_difference": -0.567, "mean_absolute_difference_as_percent_of_the_mean_size": 3.6, "mean_absolute_difference_in_changes_between_members_as_percent_of_their_mean_size": 3.9}}}]}